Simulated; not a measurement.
{"material": "Fm-3m Na₂Se(110) on P-4m2 HgCdTe₂(100) [zincblende (110)]", "family": "junctions of semiconductors and insulators", "design": {"substrate": "HgCdTe2", "film": "Na2Se", "fit": 1}, "method": "One abrupt interface between two stoichiometric slabs in vacuum, at 0 K, with the film strained to the substrate. Indices are on the axes of each space group's standard setting. Each crystal was relaxed beforehand in r²SCAN+rVV10 in VASP. The learned potential PET-MAD ranked its faces and endings, and with D3 chose the arrangement, and but for magnetic metals and some other magnets set the film's thinning and inner displacements and each slab's far face, which DFT holds as they are. r²SCAN+rVV10 in our DFT code (PAW, 480 eV, dipole correction) relaxed up to 6 Å on each side of the interface, and the same atoms of each slab alone, for up to three pairs of endings. The values are those of the pair with the highest work of separation less the cost of its two cuts, which is the potential's less what the bare slabs gain in DFT. Band edges are those of the unstrained bulk crystals in HSE06, plus any spin–orbit shift from r²SCAN in VASP, lined up by the atoms' potentials in each slab's middle, and followed to the interface along any field there.", "check_against_measurements": {"summary": "The valence offsets were compared with published measurements on 103 pairs, whatever face was measured, and the conduction offsets on 40, many of them derived from measured gaps. They were 0.91 and 0.93 eV off (root mean square). Half of the valence offsets were within 0.38 eV, but 19 missed by over 1 eV, and the worst by 3.9 eV. Sorted afterwards, those with a face that is said to be made neutral by a partly filled plane, or with a warning of a field, did no better than predicting no change, and those with a gap of over 6 eV were about 1.2 eV off. The work and the dipole are unchecked. About a fifth of the library was added after this comparison: most of its magnets, ordered alloys and semimetals, every crystal of over 24 atoms, and those with Pr, Nd or a noble gas.", "properties": {"valence offset": {"bar": "missed, with a mean error in a change of 0.92 eV, against a bar of 0.35 and 1.76 for predicting no change", "least_change_taken_as_resolved": "0.95 eV"}, "conduction offset": {"bar": "missed, with a mean error in a change of 0.70 eV, against a bar of 0.35 and 1.42 for predicting no change", "least_change_taken_as_resolved": "0.95 eV"}}}, "known_limit": "Our DFT code often warns that a k-mesh, which is shifted off Γ, lacks the crystal's symmetry. For 107 bulk crystals with that warning, the HSE06 gaps were within 0.1 eV of VASP's. Its effect on the slabs is untested.", "warnings": ["Spin–orbit coupling may close or invert HgCdTe₂'s gap, which these edges don't allow for, so they may be out by a few tenths of an eV.", "Under this face, HgCdTe₂'s ordered cell has planes with unlike shares of Hg and Cd, where a random alloy's are alike. So its bare levels and the values belong to this ordering and ending, and needn't be the alloy's.", "HgCdTe₂ is a small ordered cell, which stands for a crystal whose mixed atoms are usually disordered. Its gap and band edges may differ from a random one's by a few tenths of an eV.", "Nothing tests how far the two crystals would react in time, or whether this interface could be grown. Other faces, endings or oxygen contents can give very different values."], "substrate": {"formula": "HgCdTe2", "space_group": "P-4m2", "lattice_lengths_A": [4.609, 4.609, 6.555], "face": "(100)", "cells_in_the_ending": 1, "outer_planes_before_relaxing": "CdTe, HgTe at 2.3 Å", "on_the_relaxed_bare_face": "each element's outermost atom lies at a depth of 0.0 Å for Te, 0.8 Å for Cd and 2.4 Å for Hg", "hse06_gap_eV": 0.43, "r2scan_rvv10_gap_without_spin_orbit_coupling_eV": 0.29, "spin_orbit_coupling_included": true, "bare_ionisation_energy_eV": 5.1, "bare_electron_affinity_eV": 4.67}, "film": {"formula": "Na2Se", "space_group": "Fm-3m", "lattice_lengths_A": [6.736, 6.736, 6.736], "face": "(110)", "cells_in_the_ending": 1, "outer_planes_before_relaxing": "Na₂Se, Na₂Se at 2.4 Å", "on_the_relaxed_bare_face": "each element's outermost atom lies at a depth of 0.0 Å for Se and 0.0 Å for Na", "note": "The lattice lengths are the unstrained crystal's, and the bare levels the strained film's.", "hse06_gap_eV": 2.95, "r2scan_rvv10_gap_without_spin_orbit_coupling_eV": 2.66, "spin_orbit_coupling_included": true, "bare_ionisation_energy_eV": 5.26, "bare_electron_affinity_eV": 2.32}, "fit": "1 cell of Na₂Se(110) on 1 of HgCdTe₂(100), with [1-10] along [010], in 30.2 Å² and 44 atoms; the film is strained by −2.7% and −3.2% in the plane and +2.0% along its normal", "values": {"valence_offset_eV": -1.38, "conduction_offset_eV": 1.13, "work_of_separation_J_per_m2": 0.77, "shortest_distance_across_A": 2.71, "interface_dipole_eV": -1.22, "alignment": "straddling (type I), with the lower conduction edge in HgCdTe₂ and the higher valence edge in HgCdTe₂"}, "standard_errors": {}, "definitions": {"valence_offset_eV": "The film's valence edge less the substrate's.", "conduction_offset_eV": "The film's conduction edge less the substrate's.", "work_of_separation_J_per_m2": "The energy to part the interface into two relaxed slabs, with the film still strained.", "shortest_distance_across_A": "The shortest distance between an atom of the substrate and one of the film.", "interface_dipole_eV": "How far joining raises the film's levels against the substrate's, from where a common vacuum level puts them."}, "search": ["the learned potential PET-MAD, with D3's dispersion, relaxed 32 placings of 2 pairs of endings, and has a work of separation of 0.84 J/m² for this one", "HgCdTe₂ ends, before relaxing and in one cell of its face, in CdTe, HgTe at 2.3 Å", "Na₂Se ends, before relaxing and in one cell of its face, in Na₂Se, Na₂Se at 2.4 Å", "HgCdTe₂'s indices are on its ordered cell's axes, and its (100) is the (110) face of its parent zincblende"], "other_endings": ["in the same DFT with HgCdTe₂ ending in HgTe, CdTe at 2.3 Å, which ranks 0.15 J/m² behind: valence offset −1.20 eV, conduction offset +1.32 eV, dipole −1.14 eV and work of separation 0.62 J/m², with a bare ionisation energy of 5.21 eV for HgCdTe₂ and Se–Hg nearest across (its joined cell's furthest atom, of Na, moved 0.26 Å)"], "bonding": "shortest distance across 2.71 Å (Se–Cd, the film's atom first); contacts within 1.17 times their covalent radii and 0.7 Å of both atoms' shortest: Se–Cd 3.3 per nm² at 2.71 Å, Na–Te 6.6 per nm² at 2.99–3.05 Å", "structure": {"cell_A": [[4.609, 0.0, 0.0], [0.0, 6.555, 0.0], [0.0, 0.0, 53.76]], "symbols": "Hg Te Cd Te Hg Te Cd Te Hg Te Cd Te Hg Te Cd Te Hg Te Cd Te Na Na Se Na Na Se Na Na Se Na Na Se Na Na Se Na Na Se Na Na Se Na Na Se", "substrate_atoms": 20, "positions_from_the_learned_potential_A": [[4.61, 6.11, 7.52], [2.3, 4.78, 6.72], [2.31, 3.36, 9.16], [0.0, 1.7, 9.26], [0.0, 0.0, 11.54], [2.3, 4.91, 11.54], [2.3, 3.28, 13.84], [0.0, 1.65, 13.84], [0.0, 0.0, 16.15], [2.3, 4.91, 16.15], [2.3, 3.28, 18.45], [0.0, 1.65, 18.45], [0.0, 0.0, 20.76], [2.3, 4.91, 20.76], [2.3, 3.28, 23.06], [0.0, 1.65, 23.06], [0.02, 6.49, 25.3], [2.32, 4.87, 25.4], [2.31, 3.21, 27.69], [0.01, 1.58, 27.62], [2.32, 6.05, 47.04], [2.32, 2.59, 47.03], [0.02, 1.04, 47.04], [0.01, 2.63, 44.65], [0.01, 6.01, 44.65], [2.32, 4.32, 44.72], [2.32, 5.93, 42.24], [2.32, 2.71, 42.24], [0.01, 1.04, 42.24], [0.01, 2.65, 39.81], [0.01, 5.99, 39.81], [2.32, 4.32, 39.81], [2.32, 5.93, 37.38], [2.32, 2.71, 37.38], [0.01, 1.04, 37.38], [0.01, 2.65, 34.95], [0.01, 5.99, 34.95], [2.32, 4.32, 34.95], [2.31, 5.94, 32.52], [2.31, 2.68, 32.58], [0.01, 1.02, 32.54], [0.01, 2.79, 30.34], [0.01, 6.07, 29.85], [2.31, 4.38, 30.14]], "relaxed_positions_A": [[4.61, 6.11, 7.52], [2.3, 4.78, 6.72], [2.31, 3.36, 9.16], [0.0, 1.7, 9.26], [0.0, 0.0, 11.54], [2.3, 4.91, 11.54], [2.3, 3.28, 13.84], [0.0, 1.65, 13.84], [0.0, 0.0, 16.15], [2.3, 4.91, 16.15], [2.3, 3.28, 18.45], [0.0, 1.65, 18.45], [0.0, 0.0, 20.76], [2.3, 4.91, 20.76], [2.3, 3.28, 23.06], [0.0, 1.65, 23.06], [0.01, 6.48, 25.28], [2.31, 4.88, 25.4], [2.31, 3.21, 27.7], [0.01, 1.57, 27.6], [2.32, 6.05, 47.07], [2.32, 2.59, 47.07], [0.02, 1.04, 47.08], [0.01, 2.63, 44.68], [0.01, 6.0, 44.68], [2.32, 4.32, 44.76], [2.32, 5.93, 42.27], [2.32, 2.71, 42.27], [0.01, 1.04, 42.27], [0.01, 2.65, 39.84], [0.01, 5.98, 39.84], [2.32, 4.32, 39.84], [2.32, 5.93, 37.41], [2.32, 2.71, 37.41], [0.01, 1.04, 37.41], [0.01, 2.65, 34.99], [0.01, 5.98, 34.99], [2.32, 4.32, 34.99], [2.32, 5.94, 32.54], [2.32, 2.69, 32.59], [0.01, 1.02, 32.56], [0.01, 2.78, 30.34], [0.01, 6.06, 29.85], [2.31, 4.38, 30.15]], "largest_force_eV_per_A": 0.014}, "run_times": ["structure search with the learned potential PET-MAD and D3 (44 atoms): 123 s on 16 vCPUs (AMD EPYC).", "r²SCAN+rVV10 potentials and edges of a bulk crystal in our DFT code, 2 runs (3 to 4 atoms): 4 s each on 16 vCPUs (AMD EPYC).", "HSE06 band edges of a bulk crystal in our DFT code, 2 runs (3 to 4 atoms): 5 to 8 s each on 16 vCPUs (AMD EPYC).", "r²SCAN+rVV10 relaxation of a slab in our DFT code, 5 runs (20 to 44 atoms): 15 to 160 s each on 16 vCPUs (AMD EPYC, Intel Xeon).", "r²SCAN+rVV10 single point of a slab in our DFT code, 5 runs (20 to 44 atoms): 21 to 112 s each on 16 vCPUs (AMD EPYC, Intel Xeon)."]}